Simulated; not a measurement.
{"material": "Cmcm TiSi₂(010) on P2/c InNbO₄(010)", "family": "metals on semiconductors and insulators", "design": {"substrate": "InNbO4", "film": "TiSi2 Cmcm", "fit": 1}, "method": "One abrupt interface between two stoichiometric slabs in vacuum, at 0 K, with the film strained to the substrate. Indices are on the axes of each space group's standard setting. Each crystal was relaxed beforehand in r²SCAN+rVV10 in VASP. The learned potential PET-MAD ranked its faces and endings, and with D3 chose the arrangement, and but for magnetic metals and some other magnets set the film's thinning and inner displacements and each slab's far face, which DFT holds as they are. r²SCAN+rVV10 in our DFT code (PAW, 480 eV, dipole correction) relaxed up to 6 Å on each side of the interface, and the same atoms of each slab alone, for up to three pairs of endings. The values are those of the pair with the highest work of separation less the cost of its two cuts, which is the potential's less what the bare slabs gain in DFT. Band edges are those of the unstrained bulk crystals in HSE06, plus any spin–orbit shift from r²SCAN in VASP, lined up by the atoms' potentials in each slab's middle, and followed to the interface along any field there.", "check_against_measurements": {"summary": "The barriers were compared with published measurements on 249 pairs, whatever face was measured and with a pair's two barriers related by its measured gap, and were 0.45 eV off for electrons and 0.53 for holes (root mean square), with the largest misses on wide gaps. Their differences between two substrates under one metal beat predicting none, though for electrons only narrowly without the gaps of over 5 eV, but those between two metals on one substrate didn't: they were 0.44 eV off against 0.38, though 70% of those measured at 0.2 eV or more had the right sign. The works were compared with those of 62 pairs, mostly from liquid drops on ceramics or glass and then raised by 28% (the median by which the solid metals' calculated surface energies exceed their liquids' measured surface tensions), and were 0.76 J/m² too high on average, most of all on nitrides, SiC and diamond, and their differences were worse than predicting none (1.04 against 0.54 J/m²). The dipole is unchecked. Where two metals' barriers were calculated to differ by 0.65 eV or more, the measured difference was typically a third of that, so a ranking of metals is the calculation's, and may not hold in real contacts. The 25 electron barriers that were calculated at 0.6 eV or less, with 1.5 eV or more for holes, were 0.5 eV too low on average. About a fifth of the library was added after this comparison: most of its magnets, ordered alloys and semimetals, every crystal of over 24 atoms, and those with Pr, Nd or a noble gas. Eleven electron barriers with those metals, seven of them Cr's, were then 0.77 eV off, or 0.43 without Cr on BN, which was 2.2 eV too low. Three more were stopped unfinished.", "properties": {"electron barrier": {"bar": "missed, with an error in a change of substrate of 0.63 eV, against a bar of 0.40 and 1.31 for predicting no change", "least_change_taken_as_resolved": "0.65 eV"}, "hole barrier": {"bar": "missed, with an error in a change of substrate of 0.80 eV, against a bar of 0.40 and 1.71 for predicting no change", "least_change_taken_as_resolved": "0.8 eV"}}, "failed": {"a barrier's change between two metals on one substrate": "an error of 0.44 eV, against a bar of 0.40 and 0.38 for predicting no change", "work of separation": "an error in a change of 1.04 J/m², against a bar of 0.45 and 0.54 for predicting no change"}}, "known_limit": "Against measurements of liquid metals on crystals with a gap, this method's works of separation did worse than predicting no change. They are those of ideal, clean faces, and can be many times the measured ones, above all on diamond, SiC and nitrides.", "warnings": ["Nothing tests how far the two crystals would react in time, or whether this interface could be grown. Other faces, endings or oxygen contents can give very different values."], "substrate": {"formula": "InNbO4", "space_group": "P2/c", "lattice_lengths_A": [4.849, 5.783, 5.146], "face": "(010)", "cells_in_the_ending": 1, "outer_planes_before_relaxing": "O₂, In at 0.4 Å, Nb at 1.2 Å, O₂ at 1.6 Å", "on_the_relaxed_bare_face": "each element's outermost atom lies at a depth of 0.0 Å for O, 0.6 Å for In and 1.1 Å for Nb", "hse06_gap_eV": 4.87, "r2scan_rvv10_gap_without_spin_orbit_coupling_eV": 3.82, "spin_orbit_coupling_included": true, "bare_ionisation_energy_eV": 8.0, "bare_electron_affinity_eV": 3.13}, "film": {"formula": "TiSi2", "space_group": "Cmcm", "lattice_lengths_A": [3.522, 13.501, 3.563], "face": "(010)", "cells_in_the_ending": 1, "outer_planes_before_relaxing": "Ti, Si at 0.6 Å, Si at 2.2 Å, Ti at 2.8 Å", "on_the_relaxed_bare_face": "each element's outermost atom lies at a depth of 0.0 Å for Si and 0.3 Å for Ti", "note": "The lattice lengths are the unstrained crystal's, and the bare levels the strained film's.", "bare_work_function_eV": 4.02}, "fit": "2 cells of TiSi₂(010) on 1 of InNbO₄(010), with [101] along [100], in 25.0 Å² and 72 atoms; the film is strained by +2.7% and −3.2% in the plane and +0.3% along its normal", "values": {"electron_barrier_eV": 0.69, "hole_barrier_eV": 4.18, "work_of_separation_J_per_m2": 2.63, "shortest_distance_across_A": 1.98, "interface_dipole_eV": 0.2}, "standard_errors": {}, "definitions": {"electron_barrier_eV": "The substrate's conduction edge less the Fermi level.", "hole_barrier_eV": "The Fermi level less the substrate's valence edge.", "work_of_separation_J_per_m2": "The energy to part the interface into two relaxed slabs, with the film still strained.", "shortest_distance_across_A": "The shortest distance between an atom of the substrate and one of the film.", "interface_dipole_eV": "How far joining raises the film's levels against the substrate's, from where a common vacuum level puts them."}, "search": ["the learned potential PET-MAD, with D3's dispersion, relaxed 30 placings of 3 pairs of endings, and has a work of separation of 2.79 J/m² for this one", "InNbO₄ ends, before relaxing and in one cell of its face, in O₂, In at 0.4 Å, Nb at 1.2 Å, O₂ at 1.6 Å", "TiSi₂ ends, before relaxing and in one cell of its face, in Ti, Si at 0.6 Å, Si at 2.2 Å, Ti at 2.8 Å"], "other_endings": ["in the same DFT with TiSi₂ ending in Si, Ti at 0.6 Å, Si₂ at 2.6 Å, which ranks 0.76 J/m² behind: electron barrier 1.03 eV, hole barrier 3.83 eV, dipole +0.06 eV and work of separation 1.78 J/m², with a bare work function of 4.23 eV for TiSi₂ and Si–O nearest across (its joined cell's furthest atom, of O, moved 0.60 Å; less sure, for the start of a reaction or of mixing)", "in the same DFT with TiSi₂ ending in Si₂, Ti at 2.0 Å, Si at 2.6 Å, which ranks 1.30 J/m² behind: electron barrier 0.36 eV, hole barrier 4.51 eV, dipole +1.75 eV and work of separation 1.39 J/m², with a bare work function of 5.24 eV for TiSi₂ and Si–O nearest across (its joined cell's furthest atom, of Si, moved 0.39 Å; less sure, for charge in r²SCAN's own bands and the start of a reaction or of mixing)"], "bonding": "shortest distance across 1.98 Å (Ti–O, the film's atom first); contacts within 1.17 times their covalent radii and 0.7 Å of both atoms' shortest: Ti–O 8.0 per nm² at 1.98 Å", "structure": {"cell_A": [[4.849, 0.0, 0.0], [0.092, 5.145, 0.0], [0.0, 0.0, 50.4]], "symbols": "O O In Nb O O O O Nb In O O O O In Nb O O O O Nb In O O O O In Nb O O O O Nb In O O O O In Nb O O O O Nb In O O Si Si Ti Si Si Ti Si Si Ti Si Si Ti Si Si Ti Si Si Ti Si Si Ti Si Si Ti", "substrate_atoms": 48, "positions_from_the_learned_potential_A": [[1.3, 2.28, 7.6], [3.59, 0.3, 7.6], [4.91, 3.87, 8.19], [2.44, 1.29, 8.69], [1.45, 4.9, 9.26], [3.53, 2.83, 9.26], [3.49, 0.29, 10.4], [1.41, 2.29, 10.4], [2.49, 3.86, 10.89], [0.02, 1.29, 11.64], [3.74, 3.07, 12.04], [1.25, 4.65, 12.04], [1.2, 2.07, 13.38], [3.69, 0.51, 13.38], [4.92, 3.86, 13.75], [2.45, 1.29, 14.56], [1.47, 4.83, 15.01], [3.52, 2.89, 15.01], [3.48, 0.31, 16.18], [1.42, 2.26, 16.18], [2.49, 3.86, 16.63], [4.87, 1.29, 17.43], [3.74, 3.08, 17.8], [1.25, 4.64, 17.8], [1.2, 2.07, 19.16], [3.69, 0.51, 19.16], [4.92, 3.86, 19.54], [2.45, 1.29, 20.34], [1.47, 4.83, 20.79], [3.52, 2.89, 20.79], [3.48, 0.31, 21.96], [1.42, 2.26, 21.96], [2.49, 3.86, 22.41], [4.87, 1.29, 23.22], [3.74, 3.08, 23.59], [1.25, 4.64, 23.59], [1.21, 2.06, 24.96], [3.69, 0.51, 24.96], [0.07, 3.86, 25.26], [2.45, 1.29, 26.12], [1.45, 4.83, 26.57], [3.54, 2.89, 26.57], [3.51, 0.32, 27.75], [1.39, 2.26, 27.74], [2.5, 3.86, 28.1], [0.03, 1.29, 29.02], [3.57, 3.05, 29.44], [1.41, 4.66, 29.44], [2.44, 1.28, 42.8], [2.49, 3.84, 42.78], [1.25, 2.56, 40.77], [3.68, 2.57, 40.25], [4.91, 3.85, 38.65], [2.49, 3.85, 38.02], [1.25, 2.57, 36.07], [3.68, 2.57, 36.04], [2.44, 1.28, 34.09], [2.49, 3.85, 33.47], [1.29, 2.54, 31.87], [1.27, 5.1, 31.35], [4.91, 3.85, 42.8], [4.87, 1.27, 42.78], [3.72, 5.14, 40.77], [1.3, 5.14, 40.25], [2.44, 1.28, 38.65], [4.87, 1.28, 38.02], [3.73, 5.14, 36.07], [1.3, 5.14, 36.04], [4.91, 3.85, 34.09], [4.87, 1.28, 33.47], [3.6, 0.02, 31.88], [3.71, 2.59, 31.35]], "relaxed_positions_A": [[1.3, 2.28, 7.6], [3.59, 0.3, 7.6], [4.91, 3.87, 8.19], [2.44, 1.29, 8.69], [1.45, 4.9, 9.26], [3.53, 2.83, 9.26], [3.49, 0.29, 10.4], [1.41, 2.29, 10.4], [2.49, 3.86, 10.89], [0.02, 1.29, 11.64], [3.74, 3.07, 12.04], [1.25, 4.65, 12.04], [1.2, 2.07, 13.38], [3.69, 0.51, 13.38], [4.92, 3.86, 13.75], [2.45, 1.29, 14.56], [1.47, 4.83, 15.01], [3.52, 2.89, 15.01], [3.48, 0.31, 16.18], [1.42, 2.26, 16.18], [2.49, 3.86, 16.63], [4.87, 1.29, 17.43], [3.74, 3.08, 17.8], [1.25, 4.64, 17.8], [1.2, 2.07, 19.16], [3.69, 0.51, 19.16], [4.92, 3.86, 19.54], [2.45, 1.29, 20.34], [1.47, 4.83, 20.79], [3.52, 2.89, 20.79], [3.48, 0.31, 21.96], [1.42, 2.26, 21.96], [2.49, 3.86, 22.41], [4.87, 1.29, 23.22], [3.74, 3.08, 23.59], [1.25, 4.64, 23.59], [1.22, 2.07, 24.93], [3.68, 0.5, 24.93], [0.07, 3.86, 25.3], [2.45, 1.28, 26.12], [1.44, 4.85, 26.57], [3.55, 2.87, 26.57], [3.51, 0.31, 27.73], [1.39, 2.25, 27.73], [2.5, 3.86, 28.12], [0.02, 1.28, 29.05], [3.58, 3.1, 29.46], [1.4, 4.61, 29.45], [2.45, 1.28, 42.89], [2.5, 3.84, 42.87], [1.26, 2.56, 40.86], [3.68, 2.56, 40.34], [4.92, 3.85, 38.74], [2.49, 3.85, 38.11], [1.26, 2.57, 36.15], [3.68, 2.57, 36.11], [2.45, 1.28, 34.15], [2.49, 3.85, 33.5], [1.29, 2.54, 31.92], [1.26, 5.13, 31.36], [4.92, 3.85, 42.89], [4.87, 1.27, 42.87], [3.73, 5.14, 40.86], [1.3, 5.14, 40.34], [2.45, 1.28, 38.74], [4.87, 1.28, 38.11], [3.73, 5.14, 36.15], [1.3, 5.14, 36.11], [4.92, 3.85, 34.15], [4.87, 1.28, 33.5], [3.61, 0.02, 31.92], [3.72, 2.58, 31.36]], "largest_force_eV_per_A": 0.058}, "run_times": ["structure search with the learned potential PET-MAD and D3 (72 atoms): 194 s on 16 vCPUs (AMD EPYC).", "r²SCAN+rVV10 potentials and edges of a bulk crystal in our DFT code (12 atoms): 7 s on 16 vCPUs (AMD EPYC).", "HSE06 band edges of a bulk crystal in our DFT code (12 atoms): 10 s on 16 vCPUs (AMD EPYC).", "r²SCAN+rVV10 relaxation of a slab in our DFT code, 7 runs (24 to 72 atoms): 48 to 249 s each on 16 vCPUs (Intel Xeon).", "r²SCAN+rVV10 single point of a slab in our DFT code, 7 runs (24 to 72 atoms): 15 to 113 s each on 16 vCPUs (AMD EPYC)."]}